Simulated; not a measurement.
{"series": "Diffusion of B as an interstitial along grain boundaries of MoSi2 (C11b)", "what_changes": "the boundary", "about": "These values are gathered from the members' own records, and the series may have further members that aren't given here. A pair of members is compared in the methods that have both. The methods disagree on it if two put it in opposite orders, each by more than any stated margin, and it's otherwise too close to tell if one is within that margin. Signs are counted likewise. A percentage is null where the mean size is within the margin. Agreement between methods doesn't show that they're right.", "quantities": [{"quantity": "migration barrier in the easiest direction, in eV", "methods_and_checks": ["r²SCAN forms and saddles in the DFT code, from a learned potential's search, with the other methods as single points on those structures, scaled to their own lattices. They're at 0 K, with one defect in a small periodic cell. Each migration barrier counts from the lowest state in its own cell, so a boundary that binds the mover can have a higher one than the crystal and still carry more. A migration barrier leaves out the cost of forming the defect. Antisites weren't sought beside a guest, while one of the host's own defects stands for any small group that was found with that atom less or more. Too few measurements could be compared to pass or fail our migration barriers in conducting compounds. The mean error of r²SCAN was 1.56 eV for 3 loosely measured activation energies of guests in films of TiN (205% of their size, with all of ours too high). Such measurements disagree widely, and a film may have open gaps between its grains."], "members": [{"member": "(103)[010] symmetric tilt boundary", "r²SCAN": 2.77, "PBEsol": 2.7, "RPBE": 2.53}, {"member": "(211) twin boundary", "note": "For B as an interstitial, at the boundary: its lowest form also has Si of the clean cell over 0.7 Å from any site, as when the guest pushes an atom aside or takes its place.", "r²SCAN": 1.18, "PBEsol": 0.99, "RPBE": 1.01}, {"member": "(112)[1-10] symmetric tilt boundary", "note": "For B as an interstitial, at the boundary: its route along [11-1] passes a form with an atom on another element's site, and such routes weren't sought systematically.", "r²SCAN": 1.7, "PBEsol": 1.82, "RPBE": 1.69}, {"member": "(114)[1-10] symmetric tilt boundary", "note": "For B as an interstitial, at the boundary: its route along [1-10] passes a form with an atom on another element's site, and such routes weren't sought systematically.", "r²SCAN": 1.64, "PBEsol": 1.63, "RPBE": 1.53}], "agreement": {"margin": 0.05, "all methods": {"on_each_member's_sign": {"agree": 4, "disagree": 0}, "on_each_pair's_order": {"agree": 6, "disagree": 0}}, "PBEsol against r²SCAN": {"on_each_member's_sign": {"agree": 4, "disagree": 0}, "on_each_pair's_order": {"agree": 6, "disagree": 0}, "mean_difference": -0.0375, "mean_absolute_difference_as_percent_of_the_mean_size": 5.3, "mean_absolute_difference_in_changes_between_members_as_percent_of_their_mean_size": 20.5}, "RPBE against r²SCAN": {"on_each_member's_sign": {"agree": 4, "disagree": 0}, "on_each_pair's_order": {"agree": 6, "disagree": 0}, "mean_difference": -0.133, "mean_absolute_difference_as_percent_of_the_mean_size": 7.3, "mean_absolute_difference_in_changes_between_members_as_percent_of_their_mean_size": 15.5}}}, {"quantity": "segregation energy of the lowest state, in eV (negative where it's bound)", "methods_and_checks": ["r²SCAN forms and saddles in the DFT code, from a learned potential's search, with the other methods as single points on those structures, scaled to their own lattices. They're at 0 K, with one defect in a small periodic cell. Each migration barrier counts from the lowest state in its own cell, so a boundary that binds the mover can have a higher one than the crystal and still carry more. A migration barrier leaves out the cost of forming the defect. Antisites weren't sought beside a guest, while one of the host's own defects stands for any small group that was found with that atom less or more. Too few measurements could be compared to pass or fail our migration barriers in conducting compounds. The mean error of r²SCAN was 1.56 eV for 3 loosely measured activation energies of guests in films of TiN (205% of their size, with all of ours too high). Such measurements disagree widely, and a film may have open gaps between its grains. The perfect crystal's energy, from which a segregation energy counts, is corrected to a cell of 432 sites, by a method's own change there, or else by that of r²SCAN (or RPBE, for RPBE+D4). In MoSi2 and WSi2 a defect's energy can converge slowly with the cell's size. So a weak binding's sign may differ at a lower coverage. "], "members": [{"member": "(103)[010] symmetric tilt boundary", "r²SCAN": -0.51, "PBEsol": -0.56, "RPBE": -0.65}, {"member": "(211) twin boundary", "note": "For B as an interstitial, at the boundary: its lowest form also has Si of the clean cell over 0.7 Å from any site, as when the guest pushes an atom aside or takes its place.", "r²SCAN": -1.2, "PBEsol": -1.05, "RPBE": -1.15}, {"member": "(112)[1-10] symmetric tilt boundary", "note": "For B as an interstitial, at the boundary: its route along [11-1] passes a form with an atom on another element's site, and such routes weren't sought systematically.", "r²SCAN": -1.33, "PBEsol": -1.48, "RPBE": -1.37}, {"member": "(114)[1-10] symmetric tilt boundary", "note": "For B as an interstitial, at the boundary: its route along [1-10] passes a form with an atom on another element's site, and such routes weren't sought systematically.", "r²SCAN": -1.36, "PBEsol": -1.47, "RPBE": -1.38}], "agreement": {"margin": 0.05, "all methods": {"on_each_member's_sign": {"agree": 4, "disagree": 0}, "on_each_pair's_order": {"agree": 5, "disagree": 0, "too_close_to_tell": 1}}, "PBEsol against r²SCAN": {"on_each_member's_sign": {"agree": 4, "disagree": 0}, "on_each_pair's_order": {"agree": 5, "disagree": 0, "too_close_to_tell": 1}, "mean_difference": -0.04, "mean_absolute_difference_as_percent_of_the_mean_size": 10.5, "mean_absolute_difference_in_changes_between_members_as_percent_of_their_mean_size": 35.8}, "RPBE against r²SCAN": {"on_each_member's_sign": {"agree": 4, "disagree": 0}, "on_each_pair's_order": {"agree": 5, "disagree": 0, "too_close_to_tell": 1}, "mean_difference": -0.0375, "mean_absolute_difference_as_percent_of_the_mean_size": 5.7, "mean_absolute_difference_in_changes_between_members_as_percent_of_their_mean_size": 22.0}}}, {"quantity": "migration barrier in the easiest direction less the perfect crystal's, in eV", "methods_and_checks": ["r²SCAN forms and saddles in the DFT code, from a learned potential's search, with the other methods as single points on those structures, scaled to their own lattices. They're at 0 K, with one defect in a small periodic cell. Each migration barrier counts from the lowest state in its own cell, so a boundary that binds the mover can have a higher one than the crystal and still carry more. A migration barrier leaves out the cost of forming the defect. Antisites weren't sought beside a guest, while one of the host's own defects stands for any small group that was found with that atom less or more. Too few measurements could be compared to pass or fail our migration barriers in conducting compounds. The mean error of r²SCAN was 1.56 eV for 3 loosely measured activation energies of guests in films of TiN (205% of their size, with all of ours too high). Such measurements disagree widely, and a film may have open gaps between its grains."], "members": [{"member": "(103)[010] symmetric tilt boundary"}, {"member": "(211) twin boundary", "note": "For B as an interstitial, at the boundary: its lowest form also has Si of the clean cell over 0.7 Å from any site, as when the guest pushes an atom aside or takes its place."}, {"member": "(112)[1-10] symmetric tilt boundary", "note": "For B as an interstitial, at the boundary: its route along [11-1] passes a form with an atom on another element's site, and such routes weren't sought systematically."}, {"member": "(114)[1-10] symmetric tilt boundary", "note": "For B as an interstitial, at the boundary: its route along [1-10] passes a form with an atom on another element's site, and such routes weren't sought systematically."}]}, {"quantity": "activation energy of that mover's dilute flux in the easiest direction less the perfect crystal's, in eV (with the segregation energy counted)", "methods_and_checks": ["r²SCAN forms and saddles in the DFT code, from a learned potential's search, with the other methods as single points on those structures, scaled to their own lattices. They're at 0 K, with one defect in a small periodic cell. Each migration barrier counts from the lowest state in its own cell, so a boundary that binds the mover can have a higher one than the crystal and still carry more. A migration barrier leaves out the cost of forming the defect. Antisites weren't sought beside a guest, while one of the host's own defects stands for any small group that was found with that atom less or more. Too few measurements could be compared to pass or fail our migration barriers in conducting compounds. The mean error of r²SCAN was 1.56 eV for 3 loosely measured activation energies of guests in films of TiN (205% of their size, with all of ours too high). Such measurements disagree widely, and a film may have open gaps between its grains. The perfect crystal's energy, from which a segregation energy counts, is corrected to a cell of 432 sites, by a method's own change there, or else by that of r²SCAN (or RPBE, for RPBE+D4). In MoSi2 and WSi2 a defect's energy can converge slowly with the cell's size. So a weak binding's sign may differ at a lower coverage. "], "members": [{"member": "(103)[010] symmetric tilt boundary", "PBEsol": 0.18, "RPBE": 0.08}, {"member": "(211) twin boundary", "note": "For B as an interstitial, at the boundary: its lowest form also has Si of the clean cell over 0.7 Å from any site, as when the guest pushes an atom aside or takes its place.", "r²SCAN": -2.17, "PBEsol": -2.0, "RPBE": -1.94}, {"member": "(112)[1-10] symmetric tilt boundary", "note": "For B as an interstitial, at the boundary: its route along [11-1] passes a form with an atom on another element's site, and such routes weren't sought systematically.", "r²SCAN": -1.79, "PBEsol": -1.61, "RPBE": -1.47}, {"member": "(114)[1-10] symmetric tilt boundary", "note": "For B as an interstitial, at the boundary: its route along [1-10] passes a form with an atom on another element's site, and such routes weren't sought systematically.", "r²SCAN": -1.87, "PBEsol": -1.79, "RPBE": -1.64}]}]}